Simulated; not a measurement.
{"series": "Pairs of F on a site of O with a defect on a site of Zn in wurtzite ZnO, at the charge 0", "what_changes": "the partner", "about": "These values are gathered from the members' own records, and the series may have further members that aren't given here. A pair of members is compared in the methods that have both. The methods disagree on it if two put it in opposite orders, each by more than any stated margin, and it's otherwise too close to tell if one is within that margin. Signs are counted likewise. A percentage is null where the mean size is within the margin. Agreement between methods doesn't show that they're right.", "quantities": [{"quantity": "the relaxation volume, in Å³", "methods_and_checks": ["Plane-wave PAW DFT, from supercells' stresses, with each method on its own lattice. Against measurements, and as a share of their mean size, HSE06 missed the volumes of 12 dopants in Si, Ge, GaAs and diamond by 20% on average, the pressure shifts of 16 levels in Si, Ge, GaAs and InP by 19%, and the traceless dipoles of 6 defects in Si and diamond by 26%, with every clear sign right. Most of those levels' shifts are largely the band's own. No other host was checked, and so no oxide or nitride."], "members": [{"member": "Ag on a site of Zn", "HSE06": 11.1, "DD-r²SCAN": 10.4, "r²SCAN": 10.4}, {"member": "Cu on a site of Zn", "HSE06": 5.9, "DD-r²SCAN": 5.2, "HSEsol": 5.1}, {"member": "Li on a site of Zn", "HSE06": 0.4, "DD-r²SCAN": 0.1, "r²SCAN": 0.0}, {"member": "Na on a site of Zn", "HSE06": 8.0, "DD-r²SCAN": 7.4, "r²SCAN": 7.6}, {"member": "a vacancy of Zn", "HSE06": 5.4, "DD-r²SCAN": 4.8, "HSEsol": 4.3}], "agreement": {"margin": 0.7, "all methods": {"on_each_member's_sign": {"agree": 4, "disagree": 0, "too_close_to_tell": 1}, "on_each_pair's_order": {"agree": 9, "disagree": 0, "too_close_to_tell": 1}}, "DD-r²SCAN against HSE06": {"on_each_member's_sign": {"agree": 4, "disagree": 0, "too_close_to_tell": 1}, "on_each_pair's_order": {"agree": 9, "disagree": 0, "too_close_to_tell": 1}, "mean_difference": -0.58, "mean_absolute_difference_as_percent_of_the_mean_size": 9.4, "mean_absolute_difference_in_changes_between_members_as_percent_of_their_mean_size": 3.8}, "r²SCAN against HSE06": {"on_each_member's_sign": {"agree": 2, "disagree": 0, "too_close_to_tell": 1}, "on_each_pair's_order": {"agree": 3, "disagree": 0}, "mean_difference": -0.5, "mean_absolute_difference_as_percent_of_the_mean_size": 7.7, "mean_absolute_difference_in_changes_between_members_as_percent_of_their_mean_size": 2.8}, "HSEsol against HSE06": {"on_each_member's_sign": {"agree": 2, "disagree": 0}, "on_each_pair's_order": {"agree": 0, "disagree": 0, "too_close_to_tell": 1}, "mean_difference": -0.95, "mean_absolute_difference_as_percent_of_the_mean_size": 16.8, "mean_absolute_difference_in_changes_between_members_as_percent_of_their_mean_size": null}}}]}